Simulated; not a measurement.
{"material": "I4/mmm Na₄OI₂(001) on P-4m2 InGaAs₂(100) [zincblende (110)]", "family": "junctions of semiconductors and insulators", "design": {"substrate": "InGaAs2", "film": "Na4OI2", "fit": 1}, "method": "One abrupt interface between two stoichiometric slabs in vacuum, at 0 K, with the film strained to the substrate. Indices are on the axes of each space group's standard setting. Each crystal was relaxed beforehand in r²SCAN+rVV10 in VASP. The learned potential PET-MAD ranked its faces and endings, and with D3 chose the arrangement, and but for magnetic metals and some other magnets set the film's thinning and inner displacements and each slab's far face, which DFT holds as they are. r²SCAN+rVV10 in our DFT code (PAW, 480 eV, dipole correction) relaxed up to 6 Å on each side of the interface, and the same atoms of each slab alone, for up to three pairs of endings. The values are those of the pair with the highest work of separation less the cost of its two cuts, which is the potential's less what the bare slabs gain in DFT. Band edges are those of the unstrained bulk crystals in HSE06, plus any spin–orbit shift from r²SCAN in VASP, lined up by the atoms' potentials in each slab's middle, and followed to the interface along any field there.", "check_against_measurements": {"summary": "The valence offsets were compared with published measurements on 103 pairs, whatever face was measured, and the conduction offsets on 40, many of them derived from measured gaps. They were 0.91 and 0.93 eV off (root mean square). Half of the valence offsets were within 0.38 eV, but 19 missed by over 1 eV, and the worst by 3.9 eV. Sorted afterwards, those with a face that is said to be made neutral by a partly filled plane, or with a warning of a field, did no better than predicting no change, and those with a gap of over 6 eV were about 1.2 eV off. The work and the dipole are unchecked. About a fifth of the library was added after this comparison: most of its magnets, ordered alloys and semimetals, every crystal of over 24 atoms, and those with Pr, Nd or a noble gas.", "properties": {"valence offset": {"bar": "missed, with a mean error in a change of 0.92 eV, against a bar of 0.35 and 1.76 for predicting no change", "least_change_taken_as_resolved": "0.95 eV"}, "conduction offset": {"bar": "missed, with a mean error in a change of 0.70 eV, against a bar of 0.35 and 1.42 for predicting no change", "least_change_taken_as_resolved": "0.95 eV"}}}, "known_limit": "Our DFT code often warns that a k-mesh, which is shifted off Γ, lacks the crystal's symmetry. For 107 bulk crystals with that warning, the HSE06 gaps were within 0.1 eV of VASP's. Its effect on the slabs is untested.", "warnings": ["Under this face, InGaAs₂'s ordered cell has planes with unlike shares of In and Ga, where a random alloy's are alike. So its bare levels and the values belong to this ordering and ending, and needn't be the alloy's.", "InGaAs₂ is a small ordered cell, which stands for a crystal whose mixed atoms are usually disordered. Its gap and band edges may differ from a random one's by a few tenths of an eV.", "Nothing tests how far the two crystals would react in time, or whether this interface could be grown. Other faces, endings or oxygen contents can give very different values."], "substrate": {"formula": "InGaAs2", "space_group": "P-4m2", "lattice_lengths_A": [4.129, 4.129, 5.929], "face": "(100)", "cells_in_the_ending": 1, "outer_planes_before_relaxing": "InAs, GaAs at 2.1 Å", "on_the_relaxed_bare_face": "each element's outermost atom lies at a depth of 0.0 Å for As, 0.6 Å for In and 2.2 Å for Ga", "hse06_gap_eV": 0.56, "r2scan_rvv10_gap_without_spin_orbit_coupling_eV": 0.33, "spin_orbit_coupling_included": true, "bare_ionisation_energy_eV": 4.94, "bare_electron_affinity_eV": 4.38}, "film": {"formula": "Na4OI2", "space_group": "I4/mmm", "lattice_lengths_A": [4.601, 4.601, 15.753], "face": "(001)", "cells_in_the_ending": 1, "outer_planes_before_relaxing": "NaI, Na₂O at 2.4 Å", "on_the_relaxed_bare_face": "each element's outermost atom lies at a depth of 0.0 Å for I, 0.2 Å for Na and 2.5 Å for O", "note": "The lattice lengths are the unstrained crystal's, and the bare levels the strained film's.", "hse06_gap_eV": 3.72, "r2scan_rvv10_gap_without_spin_orbit_coupling_eV": 3.06, "spin_orbit_coupling_included": true, "bare_ionisation_energy_eV": 5.37, "bare_electron_affinity_eV": 1.64}, "fit": "6 cells of Na₄OI₂(001) on 5 of InGaAs₂(100), with [2-10] along [02-1], in 122.4 Å² and 246 atoms; the film is strained by +0.3% and −4.0% in the plane and +1.4% along its normal", "values": {"valence_offset_eV": -0.84, "conduction_offset_eV": 2.32, "work_of_separation_J_per_m2": 0.2, "shortest_distance_across_A": 3.47, "interface_dipole_eV": -0.41, "alignment": "straddling (type I), with the lower conduction edge in InGaAs₂ and the higher valence edge in InGaAs₂"}, "standard_errors": {"work_of_separation_J_per_m2": 0.02, "valence_offset_eV": 0.21, "conduction_offset_eV": 0.21, "interface_dipole_eV": 0.09, "shortest_distance_across_A": 0.01}, "definitions": {"valence_offset_eV": "The film's valence edge less the substrate's.", "conduction_offset_eV": "The film's conduction edge less the substrate's.", "work_of_separation_J_per_m2": "The energy to part the interface into two relaxed slabs, with the film still strained.", "shortest_distance_across_A": "The shortest distance between an atom of the substrate and one of the film.", "interface_dipole_eV": "How far joining raises the film's levels against the substrate's, from where a common vacuum level puts them.", "standard_errors": "Rough allowances for tied endings, a field in a slab, charge in r²SCAN's bands or a semimetal's gap on the k-mesh. They aren't statistical, and leave out the method's own error."}, "search": ["the learned potential PET-MAD, with D3's dispersion, relaxed 32 placings of 2 pairs of endings, and has a work of separation of 0.21 J/m² for this one", "InGaAs₂ ends, before relaxing and in one cell of its face, in InAs, GaAs at 2.1 Å", "Na₄OI₂ ends, before relaxing and in one cell of its face, in NaI, Na₂O at 2.4 Å", "InGaAs₂'s indices are on its ordered cell's axes, and its (100) is the (110) face of its parent zincblende"], "other_endings": ["in the same DFT with InGaAs₂ ending in GaAs, InAs at 2.1 Å, which ranks 0.03 J/m² behind: valence offset −0.41 eV, conduction offset +2.75 eV, dipole −0.22 eV and work of separation 0.17 J/m², with a bare ionisation energy of 5.18 eV for InGaAs₂ and Na–As nearest across (its joined cell's furthest atom, of Ga, moved 0.65 Å)", "another pair of endings ties with the first, in this ranking or in the potential's alone, so its values could have come first"], "bonding": "shortest distance across 3.47 Å (Na–As, the film's atom first); contacts within 1.17 times their covalent radii and 0.7 Å of both atoms' shortest: none", "structure": {"cell_A": [[-8.257, 5.929, 0.0], [-4.129, -11.858, 0.0], [0.0, 0.0, 60.48]], "symbols": "Ga As In As Ga As In As Ga As In As Ga As In As Ga As In As Ga As In As Ga As In As Ga As In As Ga As In As Ga As In As Ga As In As Ga As In As Ga As In As Ga As In As Ga As In As Ga As In As Ga As In As Ga As In As Ga As In As Ga As In As Ga As In As Ga As In As Ga As In As Ga As In As Ga As In As Ga As In As Ga As In As Ga As In As Ga As In As Ga As In As I Na Na Na O Na I I Na Na Na O Na I I Na Na Na O Na I I Na Na Na O Na I I Na Na Na O Na I I Na Na Na O Na I I Na Na Na O Na I I Na Na Na O Na I I Na Na Na O Na I I Na Na Na O Na I I Na Na Na O Na I I Na Na Na O Na I I Na Na Na O Na I I Na Na Na O Na I I Na Na Na O Na I I Na Na Na O Na I I Na Na Na O Na I I Na Na Na O Na I", "substrate_atoms": 120, "positions_from_the_learned_potential_A": [[-6.2, -3.36, 7.38], [-8.26, -4.46, 6.61], [-8.26, -5.9, 8.85], [-6.19, -1.58, 9.04], [-6.19, -2.98, 11.08], [-8.26, -4.36, 11.02], [-8.26, -5.93, 13.12], [-6.19, -1.6, 13.12], [-6.19, -2.96, 15.18], [-8.26, -4.33, 15.18], [-8.26, -5.93, 17.25], [-6.19, -1.6, 17.25], [-6.19, -2.96, 19.31], [-8.26, -4.33, 19.31], [-8.26, -5.93, 21.38], [-6.19, -1.6, 21.38], [-6.19, -2.96, 23.44], [-8.26, -4.33, 23.44], [-8.26, -5.93, 25.49], [-6.19, -1.61, 25.49], [-6.19, -2.93, 27.59], [-8.25, -4.33, 27.6], [-8.28, -6.35, 29.21], [-6.19, -1.79, 29.77], [-6.2, 2.57, 7.38], [-8.26, 1.47, 6.61], [-8.26, 0.03, 8.85], [-6.19, 4.35, 9.04], [-6.19, 2.94, 11.08], [-8.26, 1.56, 11.02], [-8.26, 0.0, 13.12], [-6.19, 4.33, 13.12], [-6.19, 2.96, 15.18], [-8.26, 1.6, 15.18], [-8.26, 0.0, 17.25], [-6.19, 4.33, 17.25], [-6.19, 2.96, 19.31], [-8.26, 1.6, 19.31], [-8.26, 0.0, 21.38], [-6.19, 4.33, 21.38], [-6.19, 2.96, 23.44], [-8.26, 1.6, 23.44], [-8.26, -0.01, 25.48], [-6.19, 4.32, 25.52], [-6.21, 2.98, 27.63], [-8.27, 1.62, 27.56], [-8.25, -0.35, 29.21], [-6.22, 4.11, 29.84], [-2.07, -3.36, 7.38], [-4.13, -4.46, 6.61], [-4.13, -5.9, 8.85], [-2.07, -1.58, 9.04], [-2.06, -2.98, 11.08], [-4.13, -4.36, 11.02], [-4.13, -5.93, 13.12], [-2.06, -1.6, 13.12], [-2.06, -2.96, 15.18], [-4.13, -4.33, 15.18], [-4.13, -5.93, 17.25], [-2.06, -1.6, 17.25], [-2.06, -2.96, 19.31], [-4.13, -4.33, 19.31], [-4.13, -5.93, 21.38], [-2.06, -1.6, 21.38], [-2.06, -2.96, 23.44], [-4.13, -4.33, 23.44], [-4.12, -5.93, 25.5], [-2.06, -1.61, 25.5], [-2.08, -2.96, 27.58], [-4.14, -4.33, 27.6], [-4.13, -6.32, 29.25], [-2.08, -1.85, 29.78], [-6.2, -9.29, 7.38], [-4.13, 1.47, 6.61], [-4.13, 0.03, 8.85], [-6.19, -7.51, 9.04], [-6.19, -8.91, 11.08], [-4.13, 1.56, 11.02], [-4.13, 0.0, 13.12], [-6.19, -7.53, 13.12], [-6.19, -8.89, 15.18], [-4.13, 1.6, 15.18], [-4.13, 0.0, 17.25], [-6.19, -7.53, 17.25], [-6.19, -8.89, 19.31], [-4.13, 1.6, 19.31], [-4.13, 0.0, 21.38], [-6.19, -7.53, 21.38], [-6.19, -8.89, 23.44], [-4.13, 1.6, 23.44], [-4.13, 0.0, 25.49], [-6.19, -7.54, 25.51], [-6.19, -8.85, 27.62], [-4.13, 1.63, 27.58], [-4.12, -0.42, 29.13], [-6.19, -7.75, 29.83], [-10.33, -3.36, 7.38], [-4.13, -10.39, 6.61], [-4.13, -11.83, 8.85], [-10.32, -1.58, 9.04], [-10.32, -2.98, 11.08], [-4.13, -10.29, 11.02], [0.0, 0.0, 13.12], [-10.32, -1.6, 13.12], [-10.32, -2.96, 15.18], [-4.13, -10.26, 15.18], [0.0, 0.0, 17.25], [-10.32, -1.6, 17.25], [-10.32, -2.96, 19.31], [-4.13, -10.26, 19.31], [0.0, 0.0, 21.38], [-10.32, -1.6, 21.38], [-10.32, -2.96, 23.44], [-4.13, -10.26, 23.44], [-12.38, -5.92, 25.5], [-10.32, -1.63, 25.53], [-10.3, -2.95, 27.65], [-4.13, -10.23, 27.61], [-8.28, 5.51, 29.17], [-10.3, -1.78, 29.84], [-4.2, -6.34, 53.87], [-9.36, -1.4, 53.64], [-3.16, -8.31, 51.41], [-2.14, -5.35, 51.4], [-9.35, -1.39, 51.4], [-9.36, -1.4, 49.14], [-4.2, -6.34, 48.96], [-9.36, -1.4, 45.88], [-4.2, -6.34, 45.71], [-2.13, -5.35, 43.43], [-3.17, -8.31, 43.43], [-4.2, -6.34, 43.43], [-4.2, -6.34, 41.15], [-9.36, -1.4, 40.97], [-4.2, -6.34, 37.9], [-9.36, -1.4, 37.72], [-3.16, -8.31, 35.43], [-2.13, -5.35, 35.38], [-9.38, -1.4, 35.44], [-7.29, -5.36, 33.25], [-4.2, -6.24, 33.0], [-2.13, -0.41, 53.87], [-7.29, 4.53, 53.64], [-1.09, -2.38, 51.41], [-4.2, -11.28, 51.4], [-7.29, 4.54, 51.4], [-7.29, 4.53, 49.14], [-2.13, -0.41, 48.96], [-7.29, 4.53, 45.88], [-2.13, -0.41, 45.71], [-4.2, -11.28, 43.43], [-1.1, -2.38, 43.43], [-2.13, -0.41, 43.43], [-2.13, -0.41, 41.15], [-7.29, 4.53, 40.97], [-2.13, -0.41, 37.9], [-7.29, 4.53, 37.72], [-1.1, -2.37, 35.45], [-4.19, -11.27, 35.39], [-7.31, 4.52, 35.45], [-5.25, 0.56, 33.24], [-2.15, -0.32, 33.13], [-8.32, -8.32, 53.87], [-5.23, -9.3, 53.64], [-3.16, 1.57, 51.41], [-6.27, -7.33, 51.4], [-5.22, -9.3, 51.4], [-5.23, -9.3, 49.14], [-8.32, -8.31, 48.96], [-5.23, -9.3, 45.88], [-8.33, -8.31, 45.71], [-6.26, -7.32, 43.43], [-3.17, 1.57, 43.43], [-8.33, -8.31, 43.43], [-8.33, -8.31, 41.15], [-5.23, -9.3, 40.97], [-8.32, -8.31, 37.9], [-5.23, -9.3, 37.72], [-3.16, 1.58, 35.46], [-6.28, -7.33, 35.48], [-5.21, -9.28, 35.46], [-7.28, 4.46, 33.14], [-8.32, -8.33, 33.16], [-10.39, -4.36, 53.87], [-7.29, -5.35, 53.64], [-9.35, -6.33, 51.41], [-8.33, -3.37, 51.4], [-7.29, -5.35, 51.4], [-7.29, -5.35, 49.14], [-10.39, -4.36, 48.96], [-7.29, -5.35, 45.88], [-10.39, -4.36, 45.71], [-8.33, -3.37, 43.43], [-9.36, -6.34, 43.43], [-10.39, -4.36, 43.43], [-10.39, -4.36, 41.15], [-7.29, -5.35, 40.97], [-10.39, -4.36, 37.9], [-7.29, -5.35, 37.72], [-9.37, -6.35, 35.43], [-8.34, -3.38, 35.48], [-7.3, -5.36, 35.49], [-5.25, -9.22, 33.16], [-10.4, -4.45, 32.99], [-6.26, -2.39, 53.87], [-3.16, -3.37, 53.64], [-5.22, -4.36, 51.41], [-4.2, -1.4, 51.4], [-3.16, -3.37, 51.4], [-3.16, -3.37, 49.14], [-6.26, -2.38, 48.96], [-3.16, -3.37, 45.88], [-6.26, -2.38, 45.71], [-4.2, -1.39, 43.43], [-5.23, -4.36, 43.43], [-6.26, -2.38, 43.43], [-6.26, -2.38, 41.15], [-3.16, -3.37, 40.97], [-6.26, -2.38, 37.9], [-3.16, -3.37, 37.72], [-5.21, -4.37, 35.47], [-4.2, -1.39, 35.48], [-3.14, -3.36, 35.45], [-9.36, -1.48, 33.13], [-6.26, -2.41, 33.29], [-8.32, 1.57, 53.87], [-5.23, 0.58, 53.64], [-7.29, -0.4, 51.41], [-6.27, 2.55, 51.4], [-5.22, 0.58, 51.4], [-5.23, 0.58, 49.14], [-8.32, 1.57, 48.96], [-5.23, 0.58, 45.88], [-8.33, 1.57, 45.71], [-6.26, 2.56, 43.43], [-7.29, -0.41, 43.43], [-8.33, 1.57, 43.43], [-8.33, 1.57, 41.15], [-5.23, 0.58, 40.97], [-8.32, 1.57, 37.9], [-5.23, 0.58, 37.72], [-7.32, -0.4, 35.45], [-6.26, 2.56, 35.45], [-5.24, 0.59, 35.48], [-3.14, -3.29, 33.16], [-8.32, 1.48, 32.83]], "relaxed_positions_A": [[-6.2, -3.36, 7.38], [-8.26, -4.46, 6.61], [-8.26, -5.9, 8.85], [-6.19, -1.58, 9.04], [-6.19, -2.98, 11.08], [-8.26, -4.36, 11.02], [-8.26, -5.93, 13.12], [-6.19, -1.6, 13.12], [-6.19, -2.96, 15.18], [-8.26, -4.33, 15.18], [-8.26, -5.93, 17.25], [-6.19, -1.6, 17.25], [-6.19, -2.96, 19.31], [-8.26, -4.33, 19.31], [-8.26, -5.93, 21.38], [-6.19, -1.6, 21.38], [-6.19, -2.96, 23.44], [-8.26, -4.33, 23.44], [-8.26, -5.92, 25.5], [-6.19, -1.61, 25.48], [-6.19, -2.92, 27.59], [-8.24, -4.32, 27.61], [-8.27, -6.34, 29.23], [-6.18, -1.78, 29.75], [-6.2, 2.57, 7.38], [-8.26, 1.47, 6.61], [-8.26, 0.03, 8.85], [-6.19, 4.35, 9.04], [-6.19, 2.94, 11.08], [-8.26, 1.56, 11.02], [-8.26, 0.0, 13.12], [-6.19, 4.33, 13.12], [-6.19, 2.96, 15.18], [-8.26, 1.6, 15.18], [-8.26, 0.0, 17.25], [-6.19, 4.33, 17.25], [-6.19, 2.96, 19.31], [-8.26, 1.6, 19.31], [-8.26, 0.0, 21.38], [-6.19, 4.33, 21.38], [-6.19, 2.96, 23.44], [-8.26, 1.6, 23.44], [-8.26, -0.01, 25.5], [-6.19, 4.32, 25.51], [-6.22, 3.0, 27.61], [-8.27, 1.62, 27.56], [-8.24, -0.29, 29.3], [-6.23, 4.12, 29.81], [-2.07, -3.36, 7.38], [-4.13, -4.46, 6.61], [-4.13, -5.9, 8.85], [-2.07, -1.58, 9.04], [-2.06, -2.98, 11.08], [-4.13, -4.36, 11.02], [-4.13, -5.93, 13.12], [-2.06, -1.6, 13.12], [-2.06, -2.96, 15.18], [-4.13, -4.33, 15.18], [-4.13, -5.93, 17.25], [-2.06, -1.6, 17.25], [-2.06, -2.96, 19.31], [-4.13, -4.33, 19.31], [-4.13, -5.93, 21.38], [-2.06, -1.6, 21.38], [-2.06, -2.96, 23.44], [-4.13, -4.33, 23.44], [-4.12, -5.93, 25.51], [-2.06, -1.6, 25.49], [-2.08, -2.95, 27.57], [-4.14, -4.33, 27.61], [-4.12, -6.29, 29.33], [-2.08, -1.85, 29.76], [-6.2, -9.29, 7.38], [-4.13, 1.47, 6.61], [-4.13, 0.03, 8.85], [-6.19, -7.51, 9.04], [-6.19, -8.91, 11.08], [-4.13, 1.56, 11.02], [-4.13, 0.0, 13.12], [-6.19, -7.53, 13.12], [-6.19, -8.89, 15.18], [-4.13, 1.6, 15.18], [-4.13, 0.0, 17.25], [-6.19, -7.53, 17.25], [-6.19, -8.89, 19.31], [-4.13, 1.6, 19.31], [-4.13, 0.0, 21.38], [-6.19, -7.53, 21.38], [-6.19, -8.89, 23.44], [-4.13, 1.6, 23.44], [-4.13, 0.0, 25.5], [-6.19, -7.53, 25.5], [-6.19, -8.84, 27.6], [-4.13, 1.64, 27.57], [-4.11, -0.4, 29.15], [-6.19, -7.76, 29.81], [-10.33, -3.36, 7.38], [-4.13, -10.39, 6.61], [-4.13, -11.83, 8.85], [-10.32, -1.58, 9.04], [-10.32, -2.98, 11.08], [-4.13, -10.29, 11.02], [0.0, 0.0, 13.12], [-10.32, -1.6, 13.12], [-10.32, -2.96, 15.18], [-4.13, -10.26, 15.18], [0.0, 0.0, 17.25], [-10.32, -1.6, 17.25], [-10.32, -2.96, 19.31], [-4.13, -10.26, 19.31], [0.0, 0.0, 21.38], [-10.32, -1.6, 21.38], [-10.32, -2.96, 23.44], [-4.13, -10.26, 23.44], [-12.38, -5.92, 25.51], [-10.32, -1.62, 25.52], [-10.29, -2.92, 27.65], [-4.12, -10.22, 27.6], [-8.29, 5.54, 29.2], [-10.28, -1.78, 29.83], [-4.2, -6.34, 53.9], [-9.36, -1.4, 53.68], [-3.16, -8.31, 51.44], [-2.14, -5.35, 51.43], [-9.36, -1.4, 51.43], [-9.36, -1.4, 49.17], [-4.2, -6.34, 49.0], [-9.36, -1.4, 45.92], [-4.2, -6.34, 45.74], [-2.13, -5.35, 43.46], [-3.17, -8.32, 43.46], [-4.2, -6.34, 43.46], [-4.2, -6.34, 41.19], [-9.36, -1.4, 41.01], [-4.2, -6.34, 37.93], [-9.36, -1.4, 37.75], [-3.16, -8.32, 35.47], [-2.13, -5.35, 35.42], [-9.38, -1.4, 35.46], [-7.3, -5.36, 33.26], [-4.2, -6.23, 32.91], [-2.13, -0.41, 53.9], [-7.29, 4.53, 53.68], [-1.1, -2.38, 51.44], [-4.21, -11.28, 51.43], [-7.29, 4.53, 51.43], [-7.3, 4.53, 49.17], [-2.13, -0.41, 49.0], [-7.3, 4.53, 45.92], [-2.13, -0.41, 45.74], [-4.2, -11.28, 43.46], [-1.1, -2.39, 43.46], [-2.13, -0.41, 43.46], [-2.13, -0.41, 41.19], [-7.29, 4.53, 41.01], [-2.13, -0.41, 37.93], [-7.3, 4.53, 37.75], [-1.11, -2.37, 35.49], [-4.19, -11.28, 35.43], [-7.31, 4.51, 35.46], [-5.26, 0.57, 33.25], [-2.14, -0.32, 33.1], [-8.33, -8.32, 53.9], [-5.23, -9.31, 53.68], [-3.16, 1.57, 51.44], [-6.27, -7.33, 51.43], [-5.23, -9.3, 51.43], [-5.23, -9.3, 49.17], [-8.33, -8.32, 49.0], [-5.23, -9.3, 45.92], [-8.33, -8.32, 45.74], [-6.26, -7.33, 43.46], [-3.17, 1.57, 43.46], [-8.33, -8.32, 43.46], [-8.33, -8.32, 41.19], [-5.23, -9.31, 41.01], [-8.33, -8.32, 37.93], [-5.23, -9.3, 37.75], [-3.16, 1.57, 35.48], [-6.28, -7.33, 35.51], [-5.21, -9.28, 35.47], [-7.28, 4.44, 33.17], [-8.32, -8.33, 33.12], [-10.39, -4.37, 53.9], [-7.29, -5.35, 53.68], [-9.35, -6.34, 51.44], [-8.33, -3.38, 51.43], [-7.29, -5.35, 51.43], [-7.3, -5.35, 49.17], [-10.39, -4.36, 49.0], [-7.3, -5.35, 45.92], [-10.39, -4.36, 45.74], [-8.33, -3.37, 43.46], [-9.36, -6.34, 43.46], [-10.39, -4.36, 43.46], [-10.39, -4.36, 41.19], [-7.29, -5.35, 41.01], [-10.39, -4.36, 37.93], [-7.3, -5.35, 37.75], [-9.37, -6.34, 35.46], [-8.33, -3.38, 35.5], [-7.3, -5.36, 35.51], [-5.24, -9.23, 33.18], [-10.4, -4.45, 32.93], [-6.26, -2.39, 53.9], [-3.16, -3.38, 53.68], [-5.23, -4.36, 51.44], [-4.21, -1.4, 51.43], [-3.16, -3.37, 51.43], [-3.17, -3.37, 49.17], [-6.26, -2.39, 49.0], [-3.17, -3.38, 45.92], [-6.26, -2.39, 45.74], [-4.2, -1.4, 43.46], [-5.23, -4.36, 43.46], [-6.26, -2.39, 43.46], [-6.26, -2.39, 41.19], [-3.17, -3.38, 41.01], [-6.26, -2.39, 37.93], [-3.17, -3.37, 37.75], [-5.22, -4.37, 35.49], [-4.2, -1.4, 35.51], [-3.14, -3.37, 35.47], [-9.37, -1.48, 33.17], [-6.27, -2.41, 33.26], [-8.33, 1.56, 53.9], [-5.23, 0.58, 53.68], [-7.29, -0.41, 51.44], [-6.27, 2.55, 51.43], [-5.23, 0.58, 51.43], [-5.23, 0.58, 49.17], [-8.33, 1.56, 49.0], [-5.23, 0.58, 45.92], [-8.33, 1.57, 45.74], [-6.26, 2.55, 43.46], [-7.3, -0.41, 43.46], [-8.33, 1.57, 43.46], [-8.33, 1.57, 41.19], [-5.23, 0.58, 41.01], [-8.33, 1.56, 37.93], [-5.23, 0.58, 37.75], [-7.31, -0.41, 35.48], [-6.24, 2.56, 35.5], [-5.25, 0.58, 35.5], [-3.13, -3.29, 33.18], [-8.32, 1.45, 32.64]], "largest_force_eV_per_A": 0.029}, "run_times": ["structure search with the learned potential PET-MAD and D3 (246 atoms): 427 s on 16 vCPUs (AMD EPYC).", "r²SCAN+rVV10 potentials and edges of a bulk crystal in our DFT code, 2 runs (4 to 7 atoms): 6 s each on 16 vCPUs (AMD EPYC, Intel Xeon).", "HSE06 band edges of a bulk crystal in our DFT code, 2 runs (4 to 7 atoms): 7 to 10 s each on 16 vCPUs (AMD EPYC).", "r²SCAN+rVV10 relaxation of a slab in our DFT code, 5 runs (120 to 246 atoms): 65 to 1,727 s each on 16 vCPUs (AMD EPYC, Intel Xeon).", "r²SCAN+rVV10 single point of a slab in our DFT code, 5 runs (120 to 246 atoms): 48 to 679 s each on 16 vCPUs (AMD EPYC, Intel Xeon)."]}